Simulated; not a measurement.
{"property": "segregation of a dopant, solute or vacancy to a planar fault", "host": "Au", "host_structure": "fcc", "fault": "coherent twin boundary on (1 1 1)", "guest": "interstitial B", "series": ["Interstitials at the coherent twin boundary on (1 1 1) in fcc Au"], "definition": "A segregation energy is that of the cell with the guest at a site, less that with it at the reference, 6.0 Å from the fault's middle. A negative one means that the fault binds the guest.", "method": "r²SCAN in VASP 6.6.1, with plane waves and PAW, in a fixed periodic cell of 168 sites, in which the faults lie 17 Å apart and the guest 10.1 Å from its images. The learned potential PET-MAD, which knows no charge, relaxed 11 starts, in the empty spheres near the fault and far from it. r²SCAN relaxed every atom from 5 starts, among them the potential's lowest forms, with no shake to break a start's symmetry. It took the PAW files Au and B, and our own optimiser moved the atoms. Any Bader charges are critic2's, on VASP's grid, and any moments are within the PAW spheres. The plane waves had a cutoff of 400 eV, with Gaussian smearing of 0.2 eV, and energies are taken to zero width. It was relaxed on 4×4×1 k-points, and its energy is on 6×6×2. Each final structure was run with and without spin, on the coarser mesh, and the lower state kept. PBEsol and RPBE repeated the main sites as single points on r²SCAN's structures, at 400 and 400 eV. The structures were scaled by 0.989 for PBEsol and 1.017 for RPBE, which brings the pure host to that functional's own volume. There is no spin–orbit coupling, and no vibration or temperature. Neighbours are listed out to 3.56 Å, or to 1.22 times the nearest one's distance if that is more. The clean fault's and the perfect crystal's values are from smaller cells, with their own meshes and cutoffs.", "known_errors": "These segregation energies haven't been checked against measurements. Wider or longer cells, or denser k-meshes, moved the energies of ten substitutional solutes in nonmagnetic elemental metals by 0.005 eV (5%) on average, and at most by 0.02. Larger cells weren't tried in compounds. A search with three times the starts and no symmetry changed one of 13 cases drawn at random, none of them an interstitial, by over 0.01 eV. That was Ni in TiN, by 0.06, which can leave its site in several directions. A metal's expansion is an estimate, corrected by the finer mesh's stress and a guessed stiffness, and can differ by 0.05 Å from its relaxed structure's. Any checks and tests that are quoted were made in another program, our DFT code, on like cells. On six nonmagnetic solutes in metals, the two programs' segregation energies differed on average by 0.005 eV (6%) in r²SCAN, and 0.006 (9%) in PBEsol and RPBE.", "segregation_energy_on_the_lowest_site_found_in_the_fault's_own_layers_eV": {"r2SCAN": -0.17, "PBEsol": -0.179, "RPBE": -0.134}, "agreement": "The methods agree on the sign. They span 0.045, or 28% of their mean size.", "sites": [{"height_ang": 0.0, "segregation_energy_eV": {"r2SCAN": 0.296}, "r2SCAN": {"neighbours_ang": "3 Au at 2.067, 2 Au at 2.271, 2 Au at 3.250, 1 Au at 3.255", "bader_charge_e": 0.6, "segregation_on_the_coarser_mesh_eV": 0.308}}, {"height_ang": 1.14, "segregation_energy_eV": {"r2SCAN": -0.17, "PBEsol": -0.179, "RPBE": -0.134}, "r2SCAN": {"neighbours_ang": "3 Au at 2.171, 3 Au at 2.188", "bader_charge_e": 0.4, "segregation_on_the_coarser_mesh_eV": -0.177}}, {"height_ang": -3.59, "segregation_energy_eV": {"r2SCAN": -0.012}, "r2SCAN": {"neighbours_ang": "6 Au at 2.175", "bader_charge_e": 0.5, "segregation_on_the_coarser_mesh_eV": -0.018}}, {"height_ang": -5.97, "role": "the reference", "stands_at_eV": 0.0, "r2SCAN": {"neighbours_ang": "6 Au at 2.172", "bader_charge_e": 0.5}}, {"height_ang": -6.51, "segregation_energy_eV": {"r2SCAN": 0.482}, "r2SCAN": {"neighbours_ang": "1 Au at 2.049, 3 Au at 2.064, 2 Au at 3.365, 3 Au at 3.385, 2 Au at 3.410, 2 Au at 3.436, 3 Au at 3.518", "bader_charge_e": 0.8, "segregation_on_the_coarser_mesh_eV": 0.491}}], "relaxation_volume_at_the_reference_from_the_cell's_pressure_r2SCAN_ang3": 10.8, "clean_fault_r2SCAN": {"energy_mJ_per_m2": 14.7, "expansion_along_the_normal_ang": 0.02, "volume_for_each_site_ang3": 17.6}, "perfect_crystal_r2SCAN": {"space_group": "Fm-3m (225)", "unstrained_cell_to_which_the_indices_refer": {"a_ang": 4.127, "b_ang": 4.127, "c_ang": 4.127, "alpha": 90.0, "beta": 90.0, "gamma": 90.0}, "bulk_modulus_at_fixed_shape_and_sites_GPa": 155}, "structures_r2SCAN": {"about": "The atoms are those nearest the guest, in Å from it, with z along the fault's normal.", "cell_ang": [[8.754, -5.054, 0.0], [0.0, 10.108, 0.0], [0.0, 0.0, 33.417]], "at_a_height_of_1.14_ang": ["B 0.000 0.000 0.000", "Au -1.549 -0.894 -1.231", "Au 0.000 1.789 -1.231", "Au 1.549 -0.894 -1.231", "Au -1.512 0.873 1.319", "Au 0.000 -1.746 1.319", "Au 1.512 0.873 1.319", "Au 2.921 1.686 -1.157", "Au 0.000 -3.373 -1.157", "Au -2.921 1.686 -1.157", "Au -2.934 -1.694 1.275", "Au 2.934 -1.694 1.275", "Au 0.000 3.388 1.275", "Au 0.000 0.000 3.700", "Au -1.460 0.843 -3.586", "Au 0.000 -1.686 -3.586", "Au 1.460 0.843 -3.586", "Au -1.463 4.246 -1.144", "Au 2.946 -3.390 -1.144", "Au -2.924 3.379 1.275", "Au 1.464 -4.222 1.275", "Au 1.463 2.539 3.683", "Au 2.930 -0.002 3.683", "Au -1.467 -2.537 3.683", "Au 1.467 -2.537 3.683", "Au -2.930 -0.002 3.683", "Au -1.463 2.539 3.683", "Au -2.953 -1.705 -3.573", "Au 2.953 -1.705 -3.573", "Au 0.000 3.410 -3.573"], "at_the_reference": ["B 0.000 0.000 0.000", "Au -1.527 -0.882 1.269", "Au 1.527 -0.882 1.269", "Au 0.000 1.764 1.269", "Au 1.526 0.881 -1.272", "Au 0.000 -1.762 -1.272", "Au -1.526 0.881 -1.272", "Au 2.932 1.693 1.207", "Au 0.000 -3.386 1.207", "Au -2.932 1.693 1.207", "Au -2.933 -1.693 -1.212", "Au 2.933 -1.693 -1.212", "Au 0.000 3.387 -1.212", "Au 0.000 0.000 3.634", "Au 0.000 0.000 -3.639", "Au 1.465 -4.229 -1.208", "Au 2.931 -3.383 1.204", "Au -2.930 3.383 -1.208", "Au -1.465 4.230 1.204", "Au 1.470 2.539 3.618", "Au 2.934 0.004 3.618", "Au -1.464 -2.543 3.618", "Au 1.464 -2.543 3.618", "Au -2.934 0.004 3.618", "Au -1.470 2.539 3.618", "Au 1.463 2.542 -3.623", "Au 2.933 -0.004 -3.623", "Au -1.470 -2.538 -3.623", "Au 1.470 -2.538 -3.623", "Au -2.933 -0.004 -3.623"]}, "run_times": ["r²SCAN relaxation of the perfect crystal, in VASP (1 atoms): 424 s on 16 vCPUs (AMD EPYC).", "r²SCAN relaxation of a fault, with single points of it and of the perfect crystal, in VASP (14 atoms): 2,223 s on 32 vCPUs (AMD EPYC).", "a search of a guest's sites and forms on the learned potential PET-MAD (168 atoms): 55 s on 16 vCPUs (AMD EPYC).", "r²SCAN runs of the wide cell without a guest, in VASP, 2 runs (168 atoms): 7,529 to 20,557 s each on 32 vCPUs (AMD EPYC).", "r²SCAN relaxation and single point of a guest at one site, in VASP, 4 runs (169 atoms): 12,639 to 29,776 s each on 32 vCPUs (AMD EPYC, Intel Xeon).", "r²SCAN relaxation and single point of a guest at one site, in VASP (169 atoms): 42,087 s on 60 vCPUs (AMD EPYC).", "PBEsol search for the perfect crystal's volume, in VASP (1 atoms): 59 s on 16 vCPUs (Intel Xeon).", "PBEsol single points on r²SCAN's structures, in VASP, 2 runs (169 atoms): 6,801 to 8,768 s each on 32 vCPUs (AMD EPYC).", "RPBE search for the perfect crystal's volume, in VASP (1 atoms): 77 s on 16 vCPUs (Intel Xeon).", "RPBE single points on r²SCAN's structures, in VASP, 2 runs (169 atoms): 5,549 to 9,418 s each on 32 vCPUs (AMD EPYC, Intel Xeon)."]}